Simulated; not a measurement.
{"series": "Paramagnetic pairs with a vacancy of Zn in crystalline InGaZnO₄, with Ga and Zn ordered in rows, at the charge -1", "what_changes": "its partner (a small v is a vacancy)", "about": "These values are gathered from the members' own records, and the series may have further members that aren't given here. A pair of members is compared in the methods that have both. The methods disagree on it if two put it in opposite orders, each by more than any stated margin, and it's otherwise too close to tell if one is within that margin. Signs are counted likewise. A percentage is null where the mean size is within the margin. Agreement between methods doesn't show that they're right.", "quantities": [{"quantity": "the principal hyperfine coupling of ⁶⁹Ga, for the shell and along the axis where it's largest in HSE06, in MHz", "methods_and_checks": ["These are calculated by DFT in VASP, in HSE06, a dielectric-dependent PBE0, r²SCAN and PBEsol, all at HSE06's static structure, with no spin–orbit coupling. Even in the hybrids, a small isotropic part can be off by tens of per cent or more for that reason, as each record's tests on radicals show. Each cell has one k-point. For the same spin density a coupling goes as 1/S. Against measured couplings, HSE06's median error in size was 7% for nuclei other than transition-metal guests' own, which passed our check, and 39% for those, which missed it: d³ and d⁵ ions were too small, and the d⁷ and d⁸ ions of Co, Ni and Cu too large."], "members": [{"member": "Al_Ga, S = 1/2", "note": "never the lowest charge", "HSE06": -98.9, "DD-PBE0": -98.1, "r²SCAN": -99.2, "PBEsol": -82.0}, {"member": "Mg_Zn, S = 1/2", "note": "never the lowest charge", "HSE06": -98.3, "DD-PBE0": -97.7, "r²SCAN": -99.5, "PBEsol": -85.0}, {"member": "v_Zn, S = 1/2", "HSE06": -47.0, "DD-PBE0": -46.4, "r²SCAN": -63.7, "PBEsol": -55.9}], "agreement": {"margin": 1.0, "all methods": {"on_each_member's_sign": {"agree": 3, "disagree": 0}, "on_each_pair's_order": {"agree": 2, "disagree": 0, "too_close_to_tell": 1}}, "DD-PBE0 against HSE06": {"on_each_member's_sign": {"agree": 3, "disagree": 0}, "on_each_pair's_order": {"agree": 2, "disagree": 0, "too_close_to_tell": 1}, "mean_difference": 0.667, "mean_absolute_difference_as_percent_of_the_mean_size": 0.8, "mean_absolute_difference_in_changes_between_members_as_percent_of_their_mean_size": 0.4}, "r²SCAN against HSE06": {"on_each_member's_sign": {"agree": 3, "disagree": 0}, "on_each_pair's_order": {"agree": 2, "disagree": 0, "too_close_to_tell": 1}, "mean_difference": -6.07, "mean_absolute_difference_as_percent_of_the_mean_size": 7.5, "mean_absolute_difference_in_changes_between_members_as_percent_of_their_mean_size": 31.6}, "PBEsol against HSE06": {"on_each_member's_sign": {"agree": 3, "disagree": 0}, "on_each_pair's_order": {"agree": 2, "disagree": 0, "too_close_to_tell": 1}, "mean_difference": 7.1, "mean_absolute_difference_as_percent_of_the_mean_size": 16.0, "mean_absolute_difference_in_changes_between_members_as_percent_of_their_mean_size": 49.7}}}, {"quantity": "the principal hyperfine coupling of ¹¹⁵In, for the shell and along the axis where it's largest in HSE06, in MHz", "methods_and_checks": ["These are calculated by DFT in VASP, in HSE06, a dielectric-dependent PBE0, r²SCAN and PBEsol, all at HSE06's static structure, with no spin–orbit coupling. Even in the hybrids, a small isotropic part can be off by tens of per cent or more for that reason, as each record's tests on radicals show. Each cell has one k-point. For the same spin density a coupling goes as 1/S. Against measured couplings, HSE06's median error in size was 7% for nuclei other than transition-metal guests' own, which passed our check, and 39% for those, which missed it: d³ and d⁵ ions were too small, and the d⁷ and d⁸ ions of Co, Ni and Cu too large."], "members": [{"member": "Al_Ga, S = 1/2", "note": "never the lowest charge", "HSE06": -16.7, "DD-PBE0": -16.1, "r²SCAN": -37.7, "PBEsol": -50.0}, {"member": "Mg_Zn, S = 1/2", "note": "never the lowest charge", "HSE06": -16.1, "DD-PBE0": -15.3, "r²SCAN": -34.5, "PBEsol": -46.3}, {"member": "v_Zn, S = 1/2", "HSE06": -49.9, "DD-PBE0": -48.7, "r²SCAN": -63.6, "PBEsol": -53.2}], "agreement": {"margin": 1.0, "all methods": {"on_each_member's_sign": {"agree": 3, "disagree": 0}, "on_each_pair's_order": {"agree": 2, "disagree": 0, "too_close_to_tell": 1}}, "DD-PBE0 against HSE06": {"on_each_member's_sign": {"agree": 3, "disagree": 0}, "on_each_pair's_order": {"agree": 2, "disagree": 0, "too_close_to_tell": 1}, "mean_difference": 0.867, "mean_absolute_difference_as_percent_of_the_mean_size": 3.1, "mean_absolute_difference_in_changes_between_members_as_percent_of_their_mean_size": 1.8}, "r²SCAN against HSE06": {"on_each_member's_sign": {"agree": 3, "disagree": 0}, "on_each_pair's_order": {"agree": 2, "disagree": 0, "too_close_to_tell": 1}, "mean_difference": -17.7, "mean_absolute_difference_as_percent_of_the_mean_size": 64.2, "mean_absolute_difference_in_changes_between_members_as_percent_of_their_mean_size": 21.6}, "PBEsol against HSE06": {"on_each_member's_sign": {"agree": 3, "disagree": 0}, "on_each_pair's_order": {"agree": 2, "disagree": 0, "too_close_to_tell": 1}, "mean_difference": -22.3, "mean_absolute_difference_as_percent_of_the_mean_size": 80.8, "mean_absolute_difference_in_changes_between_members_as_percent_of_their_mean_size": 88.8}}}, {"quantity": "the principal hyperfine coupling of ¹⁷O, for the shell and along the axis where it's largest in HSE06, in MHz", "methods_and_checks": ["These are calculated by DFT in VASP, in HSE06, a dielectric-dependent PBE0, r²SCAN and PBEsol, all at HSE06's static structure, with no spin–orbit coupling. Even in the hybrids, a small isotropic part can be off by tens of per cent or more for that reason, as each record's tests on radicals show. Each cell has one k-point. For the same spin density a coupling goes as 1/S. Against measured couplings, HSE06's median error in size was 7% for nuclei other than transition-metal guests' own, which passed our check, and 39% for those, which missed it: d³ and d⁵ ions were too small, and the d⁷ and d⁸ ions of Co, Ni and Cu too large."], "members": [{"member": "Al_Ga, S = 1/2", "note": "never the lowest charge", "HSE06": -301.0, "DD-PBE0": -302.0, "r²SCAN": -315.0, "PBEsol": -181.0}, {"member": "Mg_Zn, S = 1/2", "note": "never the lowest charge", "HSE06": -301.0, "DD-PBE0": -302.0, "r²SCAN": -316.0, "PBEsol": -189.0}, {"member": "v_Zn, S = 1/2", "HSE06": -221.0, "DD-PBE0": -220.0, "r²SCAN": -243.0, "PBEsol": -181.0}], "agreement": {"margin": 1.0, "all methods": {"on_each_member's_sign": {"agree": 3, "disagree": 0}, "on_each_pair's_order": {"agree": 1, "disagree": 0, "too_close_to_tell": 2}}, "DD-PBE0 against HSE06": {"on_each_member's_sign": {"agree": 3, "disagree": 0}, "on_each_pair's_order": {"agree": 2, "disagree": 0, "too_close_to_tell": 1}, "mean_difference": -0.333, "mean_absolute_difference_as_percent_of_the_mean_size": 0.4, "mean_absolute_difference_in_changes_between_members_as_percent_of_their_mean_size": 2.5}, "r²SCAN against HSE06": {"on_each_member's_sign": {"agree": 3, "disagree": 0}, "on_each_pair's_order": {"agree": 2, "disagree": 0, "too_close_to_tell": 1}, "mean_difference": -17.0, "mean_absolute_difference_as_percent_of_the_mean_size": 6.2, "mean_absolute_difference_in_changes_between_members_as_percent_of_their_mean_size": 10.0}, "PBEsol against HSE06": {"on_each_member's_sign": {"agree": 3, "disagree": 0}, "on_each_pair's_order": {"agree": 1, "disagree": 0, "too_close_to_tell": 2}, "mean_difference": 90.7, "mean_absolute_difference_as_percent_of_the_mean_size": 33.0, "mean_absolute_difference_in_changes_between_members_as_percent_of_their_mean_size": 100.0}}}, {"quantity": "the principal hyperfine coupling of ⁶⁷Zn, for the shell and along the axis where it's largest in HSE06, in MHz", "methods_and_checks": ["These are calculated by DFT in VASP, in HSE06, a dielectric-dependent PBE0, r²SCAN and PBEsol, all at HSE06's static structure, with no spin–orbit coupling. Even in the hybrids, a small isotropic part can be off by tens of per cent or more for that reason, as each record's tests on radicals show. Each cell has one k-point. For the same spin density a coupling goes as 1/S. Against measured couplings, HSE06's median error in size was 7% for nuclei other than transition-metal guests' own, which passed our check, and 39% for those, which missed it: d³ and d⁵ ions were too small, and the d⁷ and d⁸ ions of Co, Ni and Cu too large."], "members": [{"member": "Al_Ga, S = 1/2", "note": "never the lowest charge", "HSE06": -18.2, "DD-PBE0": -18.1, "r²SCAN": -19.8, "PBEsol": -17.8}, {"member": "Mg_Zn, S = 1/2", "note": "never the lowest charge", "HSE06": -17.9, "DD-PBE0": -17.9, "r²SCAN": -19.4, "PBEsol": -17.6}], "agreement": {"margin": 1.0, "all methods": {"on_each_member's_sign": {"agree": 2, "disagree": 0}, "on_each_pair's_order": {"agree": 0, "disagree": 0, "too_close_to_tell": 1}}, "DD-PBE0 against HSE06": {"on_each_member's_sign": {"agree": 2, "disagree": 0}, "on_each_pair's_order": {"agree": 0, "disagree": 0, "too_close_to_tell": 1}, "mean_difference": 0.05, "mean_absolute_difference_as_percent_of_the_mean_size": 0.3, "mean_absolute_difference_in_changes_between_members_as_percent_of_their_mean_size": null}, "r²SCAN against HSE06": {"on_each_member's_sign": {"agree": 2, "disagree": 0}, "on_each_pair's_order": {"agree": 0, "disagree": 0, "too_close_to_tell": 1}, "mean_difference": -1.55, "mean_absolute_difference_as_percent_of_the_mean_size": 8.6, "mean_absolute_difference_in_changes_between_members_as_percent_of_their_mean_size": null}, "PBEsol against HSE06": {"on_each_member's_sign": {"agree": 2, "disagree": 0}, "on_each_pair's_order": {"agree": 0, "disagree": 0, "too_close_to_tell": 1}, "mean_difference": 0.35, "mean_absolute_difference_as_percent_of_the_mean_size": 1.9, "mean_absolute_difference_in_changes_between_members_as_percent_of_their_mean_size": null}}}]}